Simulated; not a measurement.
{"property": "cleavage with guests", "host": "Ir", "host_structure": "fcc", "plane": "(1 1 1)", "guest": "H between sites", "coverage": "7.82 per nm², which is 1 in 2 of the plane's own cells", "series": ["The cleavage of fcc Ir on (1 1 1), with guests between sites, 1 in 2 cells", "The cleavage of fcc Ir on (1 1 1), with H between sites"], "definition": "The guests lie in an ordered sheet at the cut. The work of separation is the energy to part the crystal at a cut, per unit area, and so is the sum of the two new faces' energies. The rigid one moves the two sides apart with no atom relaxed, and the traction is its slope with the opening. The relaxed work's change for each guest is the guest's energy on the new face less that in the crystal, which is the segregation energy in Rice and Wang's theory of embrittlement. A negative one weakens the crystal. The number of guests is fixed, as in a fast fracture, and every cell is neutral. The relaxed work takes them from their lowest form in the crystal to their lowest on a face, and the rigid one parts the crystal as it has relaxed around them. The rigid values are those of one cut. The cut one layer further along, or one that leaves the guests on the other half, can be weaker. Other defects of the same atoms in the crystal, such as a guest on a host atom's site, with that atom pushed out, weren't searched, and may be lower. The z axis is the plane's normal, so a slab's upper face is (1 1 1).", "method": "r²SCAN in VASP 6.6.1 (a patched build), on 14 sites that are 15.5 Å thick, in a cell of 2.72 × 4.71 Å, with about 12.5 Å of vacuum once they're apart. The learned potential PET-MAD ranked the plane's cuts, of which r²SCAN's lowest was taken, and searched the clean faces for a reconstruction in this cell. It then relaxed the guest from a grid over the faces and from just under them, and from the crystal's empty spheres near the cut, in 132 relaxations. r²SCAN relaxed the lowest forms, and every value and structure here is DFT's. In the crystal the plane's lattice and the cell's lean were held, and its height relaxed on the coarser mesh, so the traction at no opening isn't quite zero. The guest was given no moment of its own in its relaxations. In the guest's relaxations, the host's own atoms were given moments only on a face whose clean form has some. Proposed forms in which a layer peels off, or a whole dense plane of a clean face slides onto other sites, were left out, since in a metastable crystal they begin another phase. The slab's middle, with 2 of its atoms, was held as in the crystal. The rest was relaxed on 50 k-points, and the energy is on 150 k-points, with Methfessel–Paxton smearing of 0.16 eV and, where its faces differ, a dipole correction. A relaxation had that only if the slab has a gap and its two vacuum levels differ by over 1 eV. The closed cell has the same points in the plane, and its cut was opened by lengthening its third vector, with fewer points along that as it opens, which can move the curve's tail by up to 3% of the work. All values are from plane waves to 600 eV and the PAW datasets Ir_sv_GW and H_GW. Stresses were corrected for the basis's Pulay stress. Moments, parallel on each face, were tried on any d elements among the atoms that lose bonds. A magnetic state is given if it's over 4 meV lower, so where moments are just setting in, a traction can be too high by a few per cent of the peak. PBEsol, RPBE and r²SCAN+rVV10 repeated the key energies, and the traction at r²SCAN's peak, as single points on its structures, strained to their own lattices, but for r²SCAN+rVV10, which is on r²SCAN's. The other functionals had the starting moments of r²SCAN's magnetic states, and tried no others. Bader's charges are from critic2. Neighbours are listed out to 3.32 Å, or to 1.22 times the nearest one's distance if that is more, and gaps are those on the k-mesh. There is no spin–orbit coupling, zero-point motion or temperature.", "known_errors": "On the cases calculated so far, the main method passed its check against published measurements, most of them taken from abstracts or at second hand: against hydrogen's measured heats of adsorption on metals, less those of solution, the sign was right in 16 of 16. The size was off by 27% (0.19 eV) at the median of 16, and typically 1.3 times the measured one, and the order was right in 96% of the pairs whose measurements differ by over 30%. In a few tests, a finer k-mesh, a thicker slab or single points in a second code, our DFT code, moved a guest's change in the relaxed work by about 0.01 eV, or under 1% of its cell's work. A harder search of 9 random cases moved none by over 0.01 eV. Those forms are included, but a face, or a guest on a site, may have a lower one too. The changes in the rigid work and the traction depend far more on the guest's form, and on how it lies to the cut: with N in AlN, two equally low forms give the first as 0.0 and −1.0 eV. ", "change_in_the_relaxed_work_eV_per_guest": {"r2SCAN": -1.61, "PBEsol": -1.42, "RPBE": -1.46, "r2SCAN+rVV10": -1.61}, "agreement_on_that_change": "The methods agree on the sign. They span 0.19 eV, or 12% of their mean size.", "change_in_the_relaxed_work_percent": {"r2SCAN": -40.0, "PBEsol": -33.6, "RPBE": -43.2, "r2SCAN+rVV10": -34.2}, "change_in_the_rigid_work_eV_per_guest": {"r2SCAN": -1.36, "PBEsol": -1.29, "RPBE": -1.23, "r2SCAN+rVV10": -1.37}, "change_in_the_peak_traction_percent": {"r2SCAN": -28.3, "PBEsol": -26.2, "RPBE": -27.9, "r2SCAN+rVV10": -26.9}, "agreement_on_the_traction's_change": "The methods agree on the sign. They span 2.1 percentage points, or 8% of their mean size.", "relaxed_work_of_separation_J_per_m2": {"with_guests": {"r2SCAN": 3.02, "PBEsol": 3.54, "RPBE": 2.36, "r2SCAN+rVV10": 3.88}, "clean": {"r2SCAN": 5.04, "PBEsol": 5.33, "RPBE": 4.15, "r2SCAN+rVV10": 5.9}}, "peak_traction_GPa": {"with_guests": {"r2SCAN": 30.4, "PBEsol": 33.0, "RPBE": 26.9, "r2SCAN+rVV10": 32.9}, "clean": {"r2SCAN": 42.4, "PBEsol": 44.8, "RPBE": 37.3, "r2SCAN+rVV10": 45.0}}, "cut": {"bonds_broken_in_the_cell": "6 Ir–Ir of 2.72 Å", "outermost_atoms": "2 Ir on both faces", "gap_between_its_atomic_planes_ang": 2.22}, "perfect_crystal_r2SCAN": {"space_group": "Fm-3m (225)", "conventional_cell_to_which_the_indices_refer": {"a_ang": 3.843}, "atoms": [{"element": "Ir", "neighbours_ang": "12 Ir at 2.718", "bader_charge_e": 0.0}]}, "guest_in_the_crystal_r2SCAN": {"distance_from_the_cut's_middle_ang": 0.01, "neighbours_ang": "2 Ir at 1.948, 1 Ir at 1.957, 2 Ir at 1.998, 1 Ir at 2.013, 2 H at 2.718, 2 Ir at 3.310", "bader_charge_e": -0.01, "expansion_along_the_normal_on_the_coarser_mesh_ang": 0.15, "that_on_the_finer_mesh_estimated_from_its_remaining_stress_ang": 0.11, "starts_on_the_coarser_mesh": [{"start": "one of the search's", "ended": "as the one given"}, {"start": "one of the search's", "energy_eV": 0.14, "distance_from_the_cut's_middle_ang": 0.43, "neighbours_ang": "1 Ir at 1.731, 1 Ir at 1.789, 2 Ir at 1.806, 2 H at 2.718, 2 Ir at 3.105, 3 Ir at 3.171, 2 Ir at 3.222, 2 Ir at 3.254"}, {"start": "a shake of the best", "energy_eV": 0.0}], "structure": {"cell_ang": [[2.718, 0.0, 0.0], [0.0, 4.707, 0.0], [-1.359, 0.785, 15.682]], "atoms_ang": ["Ir 1.368 0.772 1.176", "Ir 2.726 1.585 3.394", "Ir 4.085 2.368 5.605", "Ir 5.443 3.153 7.831", "Ir 6.802 3.940 10.055", "Ir 8.161 4.728 12.278", "Ir 9.519 5.485 14.500", "Ir 2.725 3.174 1.159", "Ir 4.085 3.932 3.382", "Ir 5.444 4.720 5.606", "Ir 6.802 5.507 7.830", "Ir 8.161 6.292 10.056", "Ir 9.520 7.076 12.267", "Ir 10.879 7.890 14.488", "H 4.126 2.344 15.666"]}}, "guest_on_a_face_r2SCAN": {"face": "upper", "height_over_the_host's_outermost_atom_ang": 1.58, "neighbours_ang": "1 Ir at 1.585, 2 H at 2.718, 2 Ir at 3.146, 2 Ir at 3.177, 2 Ir at 3.192", "bader_charge_e": -0.05, "work_function_eV": {"upper_face": 5.47, "lower_face": 5.52}, "starts_on_the_coarser_mesh": [{"start": "one of the search's", "energy_eV": 0.12, "face": "upper", "height_over_the_host's_outermost_atom_ang": 1.02, "neighbours_ang": "2 Ir at 1.847, 1 Ir at 1.978, 2 H at 2.718, 1 Ir at 3.219"}, {"start": "one of the search's", "ended": "as the one given"}, {"start": "one of the search's", "energy_eV": 0.1, "face": "upper", "height_over_the_host's_outermost_atom_ang": 1.16, "neighbours_ang": "2 Ir at 1.787, 1 Ir at 2.668, 1 Ir at 2.696, 2 H at 2.718"}, {"start": "a shake of the best", "energy_eV": 0.0}], "structure": {"cell_ang": [[2.718, 0.0, 0.0], [0.0, 4.707, 0.0], [0.0, 0.0, 25.8]], "atoms_ang": ["Ir 1.358 0.782 6.302", "Ir 2.717 1.565 8.463", "Ir 4.076 2.349 10.673", "Ir 5.434 3.138 12.907", "Ir 6.793 3.917 15.151", "Ir 8.152 4.708 17.347", "Ir 9.511 5.479 19.497", "Ir 2.717 3.134 6.303", "Ir 4.076 3.919 8.465", "Ir 5.434 4.703 10.678", "Ir 6.793 5.492 12.907", "Ir 8.152 6.275 15.115", "Ir 9.511 7.055 17.365", "Ir 10.870 7.837 19.572", "H -0.001 3.115 21.157"]}}, "clean_slab_r2SCAN": {"work_function_eV": 5.52, "largest_move_from_the_crystal's_sites_ang": 0.06}, "rigid_opening_with_guests_r2SCAN": {"columns": ["opening_ang", "energy_J_per_m2", "traction_GPa"], "rows": ["0 | 0.0 | 2.35", "0.25 | 0.451 | 27.8", "0.39 | 0.868 | 30.4", "0.45 | 1.05 | 30.0", "0.65 | 1.615 | 25.8", "0.9 | 2.17 | 18.8", "1.4 | 2.824 | 8.57", "2.2 | 3.218 | 2.68", "apart | 3.413 | –"]}, "rigid_opening_clean_r2SCAN": {"columns": ["opening_ang", "energy_J_per_m2", "traction_GPa"], "rows": ["0 | 0.0 | 0.12", "0.25 | 0.565 | 37.0", "0.45 | 1.381 | 42.4", "0.65 | 2.199 | 38.6", "0.9 | 3.062 | 30.1", "1.4 | 4.162 | 15.0", "2.2 | 4.846 | 4.19", "apart | 5.117 | –"]}, "run_times": ["r²SCAN relaxation of the crystal, in VASP (1 atoms): 229 s on 16 vCPUs (AMD EPYC).", "a search of cuts and their faces on the learned potential PET-MAD (7 atoms): 72 s on 16 vCPUs (Intel Xeon).", "r²SCAN relaxation of a slab, in VASP, 5 runs (7 to 15 atoms): 129 to 1,905 s each on 16 vCPUs (AMD EPYC, Intel Xeon).", "r²SCAN trial of moments, in VASP, 2 runs (7 to 14 atoms): 237 to 1,296 s each on 16 vCPUs (AMD EPYC, Intel Xeon).", "r²SCAN relaxation of a slab, from a shake, in VASP, 3 runs (7 to 15 atoms): 463 to 1,294 s each on 16 vCPUs (AMD EPYC, Intel Xeon).", "a search of faces in a wider cell on the learned potential PET-MAD (14 atoms): 86 s on 16 vCPUs (AMD EPYC).", "a search of a guest's sites on the learned potential PET-MAD (14 atoms): 53 s on 16 vCPUs (AMD EPYC).", "r²SCAN single point of the closed cell, in VASP, 3 runs (14 to 15 atoms): 215 to 2,422 s each on 16 vCPUs (AMD EPYC, Intel Xeon).", "r²SCAN single point of a slab, in VASP, 4 runs (14 to 15 atoms): 1,162 to 5,295 s each on 16 vCPUs (AMD EPYC, Intel Xeon).", "r²SCAN single point of a partly opened cut, in VASP, 13 runs (14 to 15 atoms): 695 to 2,438 s each on 16 vCPUs (AMD EPYC, Intel Xeon).", "PBEsol relaxation of the crystal, in VASP (1 atoms): 30 s on 16 vCPUs (AMD EPYC).", "PBEsol single point of the closed cell, in VASP, 2 runs (14 to 15 atoms): 365 to 1,236 s each on 16 vCPUs (AMD EPYC).", "PBEsol single point of a slab, in VASP, 4 runs (14 to 15 atoms): 340 to 812 s each on 16 vCPUs (AMD EPYC, Intel Xeon).", "PBEsol single point of a partly opened cut, in VASP, 2 runs (14 to 15 atoms): 323 to 565 s each on 16 vCPUs (AMD EPYC).", "RPBE relaxation of the crystal, in VASP (1 atoms): 33 s on 16 vCPUs (AMD EPYC).", "RPBE single point of the closed cell, in VASP, 2 runs (14 to 15 atoms): 370 to 1,119 s each on 16 vCPUs (AMD EPYC).", "RPBE single point of a slab, in VASP, 4 runs (14 to 15 atoms): 295 to 901 s each on 16 vCPUs (AMD EPYC).", "RPBE single point of a partly opened cut, in VASP, 2 runs (14 to 15 atoms): 411 to 784 s each on 16 vCPUs (AMD EPYC).", "r²SCAN+rVV10 single point of the closed cell, in VASP, 2 runs (14 to 15 atoms): 1,103 to 3,615 s each on 16 vCPUs (AMD EPYC, Intel Xeon).", "r²SCAN+rVV10 single point of a slab, in VASP, 4 runs (14 to 15 atoms): 704 to 2,147 s each on 16 vCPUs (AMD EPYC).", "r²SCAN+rVV10 single point of a partly opened cut, in VASP, 2 runs (14 to 15 atoms): 843 to 3,609 s each on 16 vCPUs (AMD EPYC).", "a search of a guest's sites under the faces on the learned potential PET-MAD (14 atoms): 51 s on 16 vCPUs (AMD EPYC).", "a search of a guest's sites in the crystal on the learned potential PET-MAD (14 atoms): 59 s on 16 vCPUs (Intel Xeon).", "r²SCAN relaxation of the crystal with its guest, in VASP, 2 runs (15 atoms): 689 to 822 s each on 16 vCPUs (AMD EPYC).", "r²SCAN relaxation of the crystal with its guest, from a shake, in VASP (15 atoms): 1,947 s on 16 vCPUs (AMD EPYC)."]}